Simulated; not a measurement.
{"formula": "TlPb4Sb3O13", "space_group": "R3m", "property": "effective masses", "method": {"name": "r²SCAN without spin–orbit coupling or phonons, as the bare bands' conductivity masses, averaged over each edge's carriers at 300 K", "program": "The DFT code and BoltzTraP2 26.3.1", "known_error": "We have no test on bands as narrow as its holes', whose masses depend strongly on the functional, and whose real carriers often hop as small polarons, while in our tests the electrons' masses of 12 semiconductors were 8% off HSE06's."}, "notes": ["A carrier's mass is the harmonic mean over directions.", "The distance to the next band is the least at one k-point, among the states within 0.1 eV of the edge.", "Spin–orbit coupling on its heavy atoms can change the masses markedly.", "Coordinates of k are in the reciprocal axes of the conventional cell.", "The remaining notes are on the crystal's structure and ground state.", "The gap in r²SCAN is typically 20 to 30% too narrow, by our tests.", "With spin–orbit coupling a gap in r²SCAN is usually too narrow, so it needn't be nearer the real one than the gap without."], "values": {"electron_mass_mₑ": 0.33, "electron_masses_by_direction_mₑ": {"in the ab plane": 0.36, "along c": 0.3}, "electron_density_of_states_mass_mₑ": 0.33, "effective_density_of_conduction_states_at_300_K_per_cm3": 4.7e+18, "conduction_bottom_at": "Γ", "distance_to_the_next_conduction_band_eV": 1.01, "hole_mass_mₑ": 8.4, "hole_masses_by_direction_mₑ": {"in the ab plane": 8.6, "along c": 8.0}, "hole_density_of_states_mass_mₑ": 17, "effective_density_of_valence_states_at_300_K_per_cm3": 1.7e+21, "valence_top_at": "near k = (0.2, 0, 1.4)", "distance_to_the_next_valence_band_eV": 0.0}, "structure": {"cell": {"a": 7.558, "c": 18.533}, "sites": [["Tl", "3a", 0, 0, -0.0001], ["Pb", "3a", 0, 0, 0.4975], ["Pb", "9b", 0.1677, 0.8323, 0.3343], ["Sb", "9b", 0.1663, 0.8337, 0.8337], ["O", "3a", 0, 0, 0.6197], ["O", "9b", 0.1311, 0.8689, 0.1819], ["O", "9b", 0.147, 0.853, 0.9381], ["O", "9b", 0.1839, 0.8161, 0.7283], ["O", "9b", 0.203, 0.797, 0.4858]], "relaxed_in": "r²SCAN", "starting_structure": "a guess, made by putting other elements into another crystal's structure, and relaxing or resizing it with learned potentials"}, "ground_state": {"method": "r²SCAN", "program": "dft", "energy_above_hull_meV_per_atom": 0, "magnetic_order": "none"}, "run_times": {"this_property": ["r²SCAN single point with band energies, 2 runs (21 atoms, 3×3×3 k-mesh): 6 s (bands at 1 k-point) and 40 s (bands at 32 k-points) on 4 vCPUs.", "r²SCAN single point with band energies, 5 runs (21 atoms, 3×3×3 k-mesh): from 15 s (bands at 41 k-points) to 72 s (bands at 320 k-points) on 16 vCPUs (Intel Xeon), summing to 4.0 min.", "BoltzTraP2, band interpolation and Boltzmann transport (21 atoms, 4 bands, 320 irreducible k-points): 8 s on 4 vCPUs (Intel Xeon).", "Together these used 67 vCPU-minutes."]}}